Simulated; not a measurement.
{"material": "P6₃/mmc NiSb(10-11) on P4mm PbTiO₃(100)", "family": "metals on semiconductors and insulators", "design": {"substrate": "PbTiO3", "film": "NiSb", "fit": 1}, "method": "One abrupt interface between two stoichiometric slabs in vacuum, at 0 K, with the film strained to the substrate. Indices are on the axes of each space group's standard setting. Each crystal was relaxed beforehand in r²SCAN+rVV10 in VASP. The learned potential PET-MAD ranked its faces and endings, and with D3 chose the arrangement, and but for magnetic metals and some other magnets set the film's thinning and inner displacements and each slab's far face, which DFT holds as they are. r²SCAN+rVV10 in our DFT code (PAW, 480 eV, dipole correction) relaxed up to 6 Å on each side of the interface, and the same atoms of each slab alone, for up to three pairs of endings. The values are those of the pair with the highest work of separation less the cost of its two cuts, which is the potential's less what the bare slabs gain in DFT. Band edges are those of the unstrained bulk crystals in HSE06, plus any spin–orbit shift from r²SCAN in VASP, lined up by the atoms' potentials in each slab's middle, and followed to the interface along any field there.", "check_against_measurements": {"summary": "The barriers were compared with published measurements on 249 pairs, whatever face was measured and with a pair's two barriers related by its measured gap, and were 0.45 eV off for electrons and 0.53 for holes (root mean square), with the largest misses on wide gaps. Their differences between two substrates under one metal beat predicting none, though for electrons only narrowly without the gaps of over 5 eV, but those between two metals on one substrate didn't: they were 0.44 eV off against 0.38, though 70% of those measured at 0.2 eV or more had the right sign. The works were compared with those of 62 pairs, mostly from liquid drops on ceramics or glass and then raised by 28% (the median by which the solid metals' calculated surface energies exceed their liquids' measured surface tensions), and were 0.76 J/m² too high on average, most of all on nitrides, SiC and diamond, and their differences were worse than predicting none (1.04 against 0.54 J/m²). The dipole is unchecked. Where two metals' barriers were calculated to differ by 0.65 eV or more, the measured difference was typically a third of that, so a ranking of metals is the calculation's, and may not hold in real contacts. The 25 electron barriers that were calculated at 0.6 eV or less, with 1.5 eV or more for holes, were 0.5 eV too low on average. About a fifth of the library was added after this comparison: most of its magnets, ordered alloys and semimetals, every crystal of over 24 atoms, and those with Pr, Nd or a noble gas. Eleven electron barriers with those metals, seven of them Cr's, were then 0.77 eV off, or 0.43 without Cr on BN, which was 2.2 eV too low. Three more were stopped unfinished.", "properties": {"electron barrier": {"bar": "missed, with an error in a change of substrate of 0.63 eV, against a bar of 0.40 and 1.31 for predicting no change", "least_change_taken_as_resolved": "0.65 eV"}, "hole barrier": {"bar": "missed, with an error in a change of substrate of 0.80 eV, against a bar of 0.40 and 1.71 for predicting no change", "least_change_taken_as_resolved": "0.8 eV"}}, "failed": {"a barrier's change between two metals on one substrate": "an error of 0.44 eV, against a bar of 0.40 and 0.38 for predicting no change", "work of separation": "an error in a change of 1.04 J/m², against a bar of 0.45 and 0.54 for predicting no change"}}, "known_limit": "Against measurements of liquid metals on crystals with a gap, this method's works of separation did worse than predicting no change. They are those of ideal, clean faces, and can be many times the measured ones, above all on diamond, SiC and nitrides.", "warnings": ["Nothing tests how far the two crystals would react in time, or whether this interface could be grown. Other faces, endings or oxygen contents can give very different values."], "substrate": {"formula": "PbTiO3", "space_group": "P4mm", "lattice_lengths_A": [3.895, 3.895, 4.133], "face": "(100)", "cells_in_the_ending": 1, "outer_planes_before_relaxing": "TiO₂, PbO at 1.9 Å", "on_the_relaxed_bare_face": "each element's outermost atom lies at a depth of 0.0 Å for O, 0.2 Å for Ti and 1.8 Å for Pb", "hse06_gap_eV": 2.86, "r2scan_rvv10_gap_without_spin_orbit_coupling_eV": 2.0, "spin_orbit_coupling_included": true, "bare_ionisation_energy_eV": 6.13, "bare_electron_affinity_eV": 3.27}, "film": {"formula": "NiSb", "space_group": "P6_3/mmc", "lattice_lengths_A": [3.915, 3.915, 5.102], "face": "(10-11)", "cells_in_the_ending": 1, "outer_planes_before_relaxing": "Ni, NiSb at 1.3 Å, Sb at 1.6 Å, Ni at 2.8 Å", "on_the_relaxed_bare_face": "each element's outermost atom lies at a depth of 0.0 Å for Ni and 0.7 Å for Sb", "note": "The lattice lengths are the unstrained crystal's, and the bare levels the strained film's.", "bare_work_function_eV": 4.46}, "fit": "2 cells of NiSb(10-11) on 3 of PbTiO₃(100), with [1-210] along [010], in 48.3 Å² and 115 atoms; the film is strained by +1.2% and −0.5% in the plane and +0.0% along its normal", "values": {"electron_barrier_eV": 1.04, "hole_barrier_eV": 1.82, "work_of_separation_J_per_m2": 1.43, "shortest_distance_across_A": 1.86, "interface_dipole_eV": 0.15}, "standard_errors": {}, "definitions": {"electron_barrier_eV": "The substrate's conduction edge less the Fermi level.", "hole_barrier_eV": "The Fermi level less the substrate's valence edge.", "work_of_separation_J_per_m2": "The energy to part the interface into two relaxed slabs, with the film still strained.", "shortest_distance_across_A": "The shortest distance between an atom of the substrate and one of the film.", "interface_dipole_eV": "How far joining raises the film's levels against the substrate's, from where a common vacuum level puts them."}, "search": ["the learned potential PET-MAD, with D3's dispersion, relaxed 64 placings of 4 pairs of endings, and has a work of separation of 1.46 J/m² for this one", "PbTiO₃ ends, before relaxing and in one cell of its face, in TiO₂, PbO at 1.9 Å", "NiSb ends, before relaxing and in one cell of its face, in Ni, NiSb at 1.3 Å, Sb at 1.6 Å, Ni at 2.8 Å"], "other_endings": ["in the same DFT with PbTiO₃ ending in PbO, TiO₂ at 1.9 Å, which ranks 0.45 J/m² behind: electron barrier 1.40 eV, hole barrier 1.45 eV, dipole +0.78 eV and work of separation 0.98 J/m², with a bare ionisation energy of 5.13 eV for PbTiO₃ and Ni–O nearest across (its joined cell's furthest atom, of Ni, moved 0.52 Å)", "in the same DFT with NiSb ending in NiSb, Sb at 0.5 Å, Ni at 1.6 Å, NiSb at 2.9 Å, which ranks 0.84 J/m² behind: electron barrier 1.62 eV, hole barrier 1.23 eV, dipole −0.18 eV and work of separation 0.58 J/m², with a bare work function of 4.71 eV for NiSb and Sb–Ti nearest across (its joined cell's furthest atom, of Ni, moved 0.30 Å)"], "bonding": "shortest distance across 1.86 Å (Ni–O, the film's atom first); contacts within 1.17 times their covalent radii and 0.7 Å of both atoms' shortest: Ni–O 4.1 per nm² at 1.86–1.87 Å, Sb–Ti 4.1 per nm² at 3.01–3.44 Å, Ni–Ti 2.1 per nm² at 3.20 Å", "structure": {"cell_A": [[3.895, 0.0, 0.0], [0.0, 12.399, 0.0], [0.0, 0.0, 46.08]], "symbols": "Pb O Ti O O Pb O Ti O O Pb O Ti O O Pb O Ti O O Pb O Ti O O Pb O Ti O O Pb O Ti O O Pb O Ti O O Pb O Ti O O Pb O Ti O O Pb O Ti O O Pb O Ti O O Pb O Ti O O Pb O Ti O O Pb O Ti O O Sb Ni Sb Ni Sb Ni Sb Ni Sb Ni Sb Ni Sb Ni Sb Ni Sb Ni Sb Ni Sb Ni Sb Ni Sb Ni Sb Ni Sb Ni Sb Ni Sb Ni Sb Ni Sb Ni Sb Ni", "substrate_atoms": 75, "positions_from_the_learned_potential_A": [[0.01, 12.23, 7.03], [1.95, 2.58, 7.02], [1.95, 2.21, 8.87], [1.94, 0.44, 8.88], [3.89, 2.58, 8.9], [0.01, 12.38, 10.89], [1.94, 2.56, 10.87], [1.95, 2.23, 12.8], [1.95, 0.44, 12.8], [0.0, 2.54, 12.8], [0.0, 0.02, 14.75], [1.95, 2.54, 14.75], [1.95, 2.23, 16.7], [1.95, 0.44, 16.7], [0.0, 2.54, 16.7], [0.0, 0.02, 18.65], [1.95, 2.54, 18.65], [1.95, 2.25, 20.58], [1.94, 0.48, 20.58], [3.89, 2.56, 20.59], [0.05, 0.05, 22.48], [1.94, 2.52, 22.54], [1.94, 2.16, 24.41], [1.93, 0.4, 24.38], [3.89, 2.47, 24.48], [0.01, 3.96, 7.03], [1.95, 6.71, 7.02], [1.95, 6.35, 8.87], [1.94, 4.57, 8.88], [3.89, 6.71, 8.9], [0.01, 4.12, 10.89], [1.94, 6.69, 10.87], [1.95, 6.36, 12.8], [1.95, 4.58, 12.8], [0.0, 6.68, 12.8], [0.0, 4.15, 14.75], [1.95, 6.68, 14.75], [1.95, 6.36, 16.7], [1.95, 4.58, 16.7], [0.0, 6.68, 16.7], [0.0, 4.15, 18.65], [1.95, 6.68, 18.65], [1.94, 6.38, 20.6], [1.95, 4.6, 20.61], [0.0, 6.67, 20.6], [0.01, 4.21, 22.6], [1.94, 6.65, 22.58], [1.96, 6.29, 24.45], [1.95, 4.54, 24.42], [0.0, 6.59, 24.48], [0.01, 8.09, 7.03], [1.95, 10.85, 7.02], [1.95, 10.48, 8.87], [1.94, 8.7, 8.88], [3.89, 10.84, 8.9], [0.01, 8.25, 10.89], [1.94, 10.82, 10.87], [1.95, 10.5, 12.8], [1.95, 8.71, 12.8], [0.0, 10.81, 12.8], [0.0, 8.28, 14.75], [1.95, 10.81, 14.75], [1.95, 10.5, 16.7], [1.95, 8.71, 16.7], [0.0, 10.81, 16.7], [0.0, 8.28, 18.65], [1.95, 10.81, 18.65], [1.96, 10.45, 20.56], [1.95, 8.69, 20.58], [3.89, 10.82, 20.56], [0.03, 8.3, 22.75], [1.93, 10.8, 22.49], [2.07, 10.65, 24.37], [1.94, 8.78, 24.44], [3.87, 10.81, 24.42], [3.87, 3.19, 39.06], [3.87, 7.75, 38.6], [1.92, 6.14, 38.61], [1.93, 3.78, 37.39], [3.88, 7.62, 36.16], [1.93, 5.94, 35.99], [3.87, 4.21, 35.78], [1.93, 8.08, 34.55], [1.93, 5.75, 33.4], [3.88, 4.04, 33.16], [3.88, 8.53, 32.92], [3.88, 6.19, 31.75], [3.88, 3.87, 30.56], [3.88, 8.34, 30.34], [1.93, 6.64, 30.12], [1.93, 4.34, 28.95], [3.87, 8.18, 27.77], [1.93, 6.45, 27.56], [3.88, 4.83, 27.24], [1.92, 8.62, 26.3], [1.93, 9.39, 39.06], [1.92, 1.55, 38.6], [3.87, 12.34, 38.61], [3.87, 9.98, 37.39], [1.93, 1.43, 36.16], [3.88, 12.13, 35.99], [1.93, 10.41, 35.78], [3.88, 1.88, 34.55], [3.88, 11.95, 33.4], [1.93, 10.24, 33.16], [1.93, 2.33, 32.92], [1.93, 12.39, 31.75], [1.93, 10.06, 30.58], [1.93, 2.17, 30.34], [3.88, 0.45, 30.18], [3.87, 10.51, 28.96], [1.93, 1.97, 27.75], [3.87, 0.28, 27.7], [1.92, 11.01, 27.32], [3.88, 2.51, 26.36]], "relaxed_positions_A": [[0.01, 12.23, 7.03], [1.95, 2.58, 7.02], [1.95, 2.21, 8.87], [1.94, 0.44, 8.88], [3.89, 2.58, 8.9], [0.01, 12.38, 10.89], [1.94, 2.56, 10.87], [1.95, 2.23, 12.8], [1.95, 0.44, 12.8], [0.0, 2.54, 12.8], [0.0, 0.02, 14.75], [1.95, 2.54, 14.75], [1.95, 2.23, 16.7], [1.95, 0.44, 16.7], [0.0, 2.54, 16.7], [0.0, 0.02, 18.65], [1.95, 2.54, 18.65], [1.95, 2.25, 20.57], [1.94, 0.47, 20.58], [3.89, 2.56, 20.59], [0.03, 0.05, 22.5], [1.94, 2.53, 22.54], [1.94, 2.18, 24.36], [1.93, 0.42, 24.37], [3.89, 2.48, 24.54], [0.01, 3.96, 7.03], [1.95, 6.71, 7.02], [1.95, 6.35, 8.87], [1.94, 4.57, 8.88], [3.89, 6.71, 8.9], [0.01, 4.12, 10.89], [1.94, 6.69, 10.87], [1.95, 6.36, 12.8], [1.95, 4.58, 12.8], [0.0, 6.68, 12.8], [0.0, 4.15, 14.75], [1.95, 6.68, 14.75], [1.95, 6.36, 16.7], [1.95, 4.58, 16.7], [0.0, 6.68, 16.7], [0.0, 4.15, 18.65], [1.95, 6.68, 18.65], [1.95, 6.39, 20.6], [1.95, 4.6, 20.62], [0.0, 6.66, 20.61], [0.0, 4.26, 22.58], [1.95, 6.66, 22.58], [1.95, 6.29, 24.46], [1.95, 4.54, 24.43], [-0.0, 6.61, 24.49], [0.01, 8.09, 7.03], [1.95, 10.85, 7.02], [1.95, 10.48, 8.87], [1.94, 8.7, 8.88], [3.89, 10.84, 8.9], [0.01, 8.25, 10.89], [1.94, 10.82, 10.87], [1.95, 10.5, 12.8], [1.95, 8.71, 12.8], [0.0, 10.81, 12.8], [0.0, 8.28, 14.75], [1.95, 10.81, 14.75], [1.95, 10.5, 16.7], [1.95, 8.71, 16.7], [0.0, 10.81, 16.7], [0.0, 8.28, 18.65], [1.95, 10.81, 18.65], [1.95, 10.45, 20.56], [1.95, 8.69, 20.58], [3.89, 10.81, 20.57], [0.02, 8.31, 22.77], [1.93, 10.79, 22.5], [2.04, 10.66, 24.38], [1.94, 8.79, 24.49], [3.87, 10.81, 24.44], [3.87, 3.16, 39.13], [3.87, 7.72, 38.66], [1.92, 6.11, 38.67], [1.92, 3.75, 37.46], [3.87, 7.59, 36.23], [1.93, 5.9, 36.05], [3.87, 4.17, 35.85], [1.93, 8.05, 34.61], [1.93, 5.71, 33.47], [3.87, 4.0, 33.23], [3.87, 8.49, 32.99], [3.87, 6.15, 31.82], [3.88, 3.85, 30.6], [3.87, 8.31, 30.39], [1.93, 6.62, 30.19], [1.93, 4.31, 29.0], [3.87, 8.15, 27.79], [1.93, 6.45, 27.65], [3.88, 4.84, 27.29], [1.92, 8.62, 26.35], [1.92, 9.36, 39.13], [1.92, 1.52, 38.66], [3.87, 12.31, 38.67], [3.87, 9.95, 37.46], [1.93, 1.39, 36.23], [3.87, 12.1, 36.05], [1.92, 10.37, 35.85], [3.87, 1.85, 34.61], [3.87, 11.91, 33.47], [1.93, 10.2, 33.23], [1.93, 2.29, 32.99], [1.93, 12.35, 31.82], [1.93, 10.02, 30.61], [1.93, 2.13, 30.39], [3.87, 0.4, 30.24], [3.87, 10.48, 29.0], [1.93, 1.95, 27.79], [3.87, 0.28, 27.76], [1.92, 11.03, 27.37], [3.88, 2.48, 26.4]], "largest_force_eV_per_A": 0.016}, "run_times": ["structure search with the learned potential PET-MAD and D3 (115 atoms): 440 s on 16 vCPUs (AMD EPYC).", "r²SCAN+rVV10 potentials and edges of a bulk crystal in our DFT code (5 atoms): 4 s on 16 vCPUs (AMD EPYC).", "HSE06 band edges of a bulk crystal in our DFT code (5 atoms): 10 s on 16 vCPUs (AMD EPYC).", "r²SCAN+rVV10 relaxation of a slab in our DFT code, 7 runs (40 to 115 atoms): 60 to 582 s each on 16 vCPUs (AMD EPYC, Intel Xeon).", "r²SCAN+rVV10 single point of a slab in our DFT code, 7 runs (40 to 115 atoms): 67 to 416 s each on 16 vCPUs (AMD EPYC, Intel Xeon)."]}